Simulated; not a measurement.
{"subject": "Segregation of Mg to the Σ11 (113)[1-10] symmetric tilt boundary of Cu (fcc)", "series": ["Guests at the Σ11 (113)[1-10] symmetric tilt boundary of Cu (fcc), in which the guest changes", "Mg at the grain boundaries of Cu (fcc), in which the boundary changes", "Mg at the Σ11 (113)[1-10] symmetric tilt boundary of fcc metals, in which the host changes"], "method": "Plane-wave PAW r²SCAN, at a cutoff of 450 eV, with no spin–orbit coupling, zero-point energy or entropy. The periodic cell has 176 sites and one guest for every 0.85 nm² of the boundary, 9.8 Å from its images. Its size is fixed, and its second boundary, whose atoms are held, is 12.0 Å away. The learned potential PET-MAD proposed forms at the boundary from 19 starts. r²SCAN relaxed 4 of those forms, mostly the likeliest to be lowest. The perfect crystal, in a cell of 108 sites, was searched likewise. The starts had the guest both on sites and in holes, and an atom that it replaces goes to the perfect crystal. A guest beside a vacancy wasn't tried, and a large one may lie lower there. Relaxations ran to 0.015 eV/Å, looser than the program's default, on 4 k-points with a Gaussian smearing of 0.25 eV. Each energy is a single point on 30 k-points, at a smearing of 0.15 eV, with a search for lower electronic states, extrapolated to no smearing. In those the program solves a few k-points and interpolates to the rest, which isn't its default, and the search's trials take a coarser mesh. The other cells' meshes are about as dense. The other methods are such single points on r²SCAN's lowest structures, scaled to their own volume of Cu: PBEsol (360 eV, lengths × 0.9964) and RPBE (360 eV, lengths × 1.0269). Neighbours are an element's atoms up to 1.25 times as far as its nearest. A segregation energy is a form's energy less that of the guest's lowest form in the perfect crystal, so a negative one means that the boundary binds it. Whether the guest would dissolve or precipitate isn't tested.", "known_errors": "In our tests on 14 cases in metals, twice the area moved the lowest segregation energy by 0.04 eV on average (6% of the mean size, and at most 0.20 eV), and the change in the work of separation by 0.05 eV on average (5% of the mean size, and at most 0.39 eV). Harder searches on other potentials found a form over 0.05 eV lower, in the bulk or at the boundary, in none of 40 random cases, and on the faces in 1 of 40.", "lab_check": "This sort missed its lab check, of segregation energies in metals. Differences between guests' enthalpies in one metal were off by 0.43 eV, or 139% of their measured size. The median of three of our higher-energy boundaries stood for a polycrystal. Ours is the lowest site's energy at 0 K, while a measurement is made hot, and averages over many sites.", "clean_boundary": {"method": "r²SCAN", "crystal": "fcc", "sigma": 11, "disorientation_deg": 50.48, "energy_J_m2": 0.348, "excess_volume_A": 0.14, "work_of_separation_J_m2": 3.36, "roomiest_hole_radius_A": 1.92, "roomiest_hole_radius_in_the_bulk_A": 1.79, "repeat_in_coincidence_cells": 1, "found_by": "A search of 2,376 trials on interatomic potentials, ranked by the learned PET-MAD, varied the grains' slide, the boundary's number of atoms and its repeat, at the crystal's composition. r²SCAN relaxed the lowest candidates, and this is the lowest of those that ended soundly, or the simplest that ties with it."}, "in_the_perfect_crystal": [{"form": "in place of Cu", "r²SCAN": {"site_without_the_guest": {"neighbours": "12 Cu at a mean 2.53 Å", "Voronoi_volume_A3": 11.4}, "guest_to_neighbours_A": {"Cu": [2.58, 2.58, 2.58, 2.58, 2.58, 2.58, 2.58, 2.58, 2.58, 2.58, 2.58, 2.58]}, "guest_Voronoi_volume_A3": 12.2, "largest_move_of_the_host_A": 0.05, "guest_Bader_charge_e": 1.59}}], "at_the_boundary": [{"form": "in place of Cu, on the plane (the roomiest site)", "such_places_per_nm2": 9.43, "r²SCAN": {"site_without_the_guest": {"neighbours": "12 Cu at a mean 2.57 Å", "Voronoi_volume_A3": 12.1}, "guest_to_neighbours_A": {"Cu": [2.59, 2.59, 2.6, 2.6, 2.61, 2.61, 2.62, 2.62, 2.67, 2.67, 2.67, 2.68]}, "guest_Voronoi_volume_A3": 13.0, "largest_move_of_the_host_A": 0.1, "guest_Bader_charge_e": 1.59, "segregation_energy_eV": -0.24}}, {"form": "in place of Cu, 1.2 Å from the plane", "such_places_per_nm2": 18.87, "r²SCAN": {"site_without_the_guest": {"neighbours": "11 Cu at a mean 2.52 Å", "Voronoi_volume_A3": 11.8}, "guest_to_neighbours_A": {"Cu": [2.44, 2.58, 2.58, 2.59, 2.6, 2.6, 2.61, 2.61, 2.61, 2.64, 2.65]}, "guest_Voronoi_volume_A3": 12.9, "largest_move_of_the_host_A": 0.14, "guest_Bader_charge_e": 1.58, "segregation_energy_eV": -0.11}}, {"form": "in place of Cu, 2.2 Å from the plane", "such_places_per_nm2": 18.87, "r²SCAN": {"site_without_the_guest": {"neighbours": "12 Cu at a mean 2.53 Å", "Voronoi_volume_A3": 11.5}, "guest_to_neighbours_A": {"Cu": [2.55, 2.57, 2.58, 2.58, 2.58, 2.6, 2.6, 2.6, 2.61, 2.61, 2.61, 2.62]}, "guest_Voronoi_volume_A3": 12.3, "largest_move_of_the_host_A": 0.09, "guest_Bader_charge_e": 1.58, "segregation_energy_eV": -0.04}}, {"form": "in place of Cu, 3.3 Å from the plane (the tightest site)", "such_places_per_nm2": 18.87, "r²SCAN": {"site_without_the_guest": {"neighbours": "12 Cu at a mean 2.52 Å", "Voronoi_volume_A3": 11.4}, "guest_to_neighbours_A": {"Cu": [2.57, 2.57, 2.57, 2.57, 2.57, 2.58, 2.58, 2.58, 2.58, 2.6, 2.6, 2.6]}, "guest_Voronoi_volume_A3": 12.2, "largest_move_of_the_host_A": 0.08, "guest_Bader_charge_e": 1.59, "segregation_energy_eV": 0.02}}], "lowest_form": {"segregation_energy_eV": {"r²SCAN": -0.24, "PBEsol": -0.26, "RPBE": -0.21}, "agreement": "The methods agree on the sign. In r²SCAN, PBEsol and RPBE the boundary binds the guest. They span 0.05 eV, or 19% of the largest."}, "cohesion": {"method": "The cell is parted at the weakest cut that was found for the clean boundary (others may be as weak) by 13 Å of vacuum, with a dipole correction, and relaxed. The change in the work of separation is the guest's energy on the faces less that in its lowest form at the boundary (Rice and Wang's measure), so a positive one strengthens it and a negative one embrittles it. This is ideal brittle parting, with no plasticity, and it matters only as far as the guest gathers there. r²SCAN relaxed 3 of the potential's forms on the faces.", "lab_check": "This sort passed its lab check, of the sign of a guest's effect on cohesion in metals. Most of those measurements are loose, and the size of the change is unchecked.", "with_the_guest_in_its_lowest_form_on_or_just_under_either_face": {"form": "in place of Cu, 0.4 Å beyond the outermost plane of a face", "r²SCAN": {"site_without_the_guest": {"neighbours": "7 Cu at a mean 2.48 Å"}, "guest_off_that_site_A": 0.39, "guest_to_neighbours_A": {"Cu": [2.63, 2.64, 2.64, 2.71, 2.71, 2.73, 2.73]}, "largest_move_of_the_host_A": 0.12, "guest_Bader_charge_e": 1.42, "change_in_work_function_eV": -0.26, "segregation_energy_eV": -0.8}, "change_in_work_of_separation_eV_per_guest": {"r²SCAN": -0.55, "PBEsol": -0.6, "RPBE": -0.26}, "at_this_coverage": {"r²SCAN": {"J_m2": -0.1, "percent_of_the_clean_work": -3.1}}, "agreement": "The methods agree on the sign. In r²SCAN, PBEsol and RPBE it lowers the work of separation of the boundary. They span 0.34 eV, or 57% of the largest."}, "with_the_guest_left_where_that_cut_finds_it": "the same form"}, "structure": {"about": "The lowest form at the boundary, relaxed in r²SCAN, in Å, from the guest outwards. The boundary is normal to z.", "cell": [[5.057, -8.386, 0.0], [5.057, 8.386, 0.0], [0.0, 0.0, 24.006]], "atoms": "Mg 0.00 0.00 0.00; Cu -2.59 0.08 0.00; Cu 2.59 0.08 0.00; Cu 0.00 -2.29 1.23; Cu -0.01 -2.29 -1.23; Cu 1.28 -0.30 -2.26; Cu -1.28 -0.30 2.26; Cu 1.28 -0.30 2.26; Cu -1.29 -0.30 -2.26; Cu 1.28 2.01 -1.21; Cu 1.29 2.01 1.20; Cu -1.29 2.01 1.21; Cu -1.29 2.01 -1.21; Cu 2.51 -2.20 -1.19; Cu -2.51 -2.20 1.19; Cu 2.52 -2.20 1.19; Cu -2.52 -2.20 -1.20; Cu 0.00 1.61 3.32; Cu -0.01 1.61 -3.32; Cu -1.27 -4.15 0.00; Cu 1.27 -4.15 0.00; Cu 3.79 -0.29 -2.22; Cu -3.80 -0.29 2.22; Cu 3.80 -0.29 2.22; Cu -3.80 -0.29 -2.22; Cu 1.26 -2.59 -3.35; Cu 1.26 -2.59 3.35; Cu -1.27 -2.59 3.35; Cu -1.27 -2.59 -3.35; Cu 3.79 1.98 -1.20; Cu -0.01 -0.67 4.40; Cu -0.01 -0.67 -4.40; Cu -3.80 1.98 1.20; Cu 3.80 1.98 1.20; Cu -1.27 4.27 0.00; Cu 1.27 4.27 0.00; Cu -3.81 1.98 -1.20; Cu 0.00 3.91 2.20; Cu -0.01 3.91 -2.21; Cu 2.53 1.61 -3.34; Cu 2.53 1.61 3.34; Cu -2.54 1.61 3.34; Cu -2.54 1.61 -3.34; Cu 0.00 -4.52 2.23; Cu -0.01 -4.52 -2.23; Cu 2.53 -0.67 -4.40; Cu 2.53 -0.67 4.40; Cu -2.55 -0.67 4.40; Cu -2.55 -0.67 -4.40; Cu 2.53 3.92 -2.21; Cu 2.54 3.92 2.21; Cu -2.54 3.92 2.21; Cu -2.54 3.92 -2.21; Cu 1.25 1.23 5.47; Cu 1.25 1.23 -5.48; Cu 1.26 3.52 4.37; Cu 1.25 3.52 -4.38; Cu -1.28 1.23 5.48; Cu -1.27 3.52 4.37; Cu -1.28 1.23 -5.48; Cu -1.27 3.52 -4.38; Cu -0.01 -2.97 5.49; Cu -0.01 -2.97 -5.49; Cu 0.00 6.18 1.20; Cu -0.01 6.18 -1.20; Cu 1.26 -4.87 4.39; Cu 1.25 -4.87 -4.39; Cu -1.27 -4.87 4.39; Cu -1.28 -4.87 -4.39; Cu 2.52 -2.97 -5.49; Cu 2.52 -2.97 5.48; Cu -2.54 -2.97 5.48; Cu -2.55 -2.97 -5.48; Cu 1.25 -1.06 6.54; Cu 1.25 -1.06 -6.54; Cu -1.28 -1.06 6.54; Cu -1.28 -1.06 -6.54; Cu 3.78 1.23 -5.49; Cu 3.78 1.23 5.49; Cu -3.80 1.23 5.49; Cu -3.81 1.23 -5.49; Cu 1.26 5.81 -3.33; Cu 1.26 5.81 3.33; Cu -1.27 5.81 3.33; Cu -1.27 5.81 -3.33; Cu -0.02 3.14 6.53; Cu -0.02 3.14 -6.53; Cu 0.00 -6.78 3.34; Cu -0.01 -6.78 -3.35; Cu 3.78 -1.06 6.54; Cu 3.78 -1.06 -6.55; Cu -3.81 -1.06 6.54; Cu -3.81 -1.06 -6.55; Cu 2.51 3.14 6.54; Cu 2.51 3.14 -6.54; Cu -0.02 0.84 7.63; Cu -0.02 0.84 -7.63; Cu -2.54 3.13 6.54; Cu -2.54 3.14 -6.54; Cu -0.01 5.42 5.48; Cu -0.02 5.42 -5.48; Cu 2.51 0.84 7.63; Cu 2.51 0.84 -7.64; Cu -2.55 0.84 7.63; Cu -2.55 0.84 -7.64; Cu 0.00 -8.33 0.00; Cu -0.02 -5.25 6.54; Cu -0.02 -5.25 -6.54; Cu 1.25 -3.35 7.64; Cu 1.24 -3.35 -7.64; Cu -1.28 -3.35 7.64; Cu -1.29 -3.35 -7.64; Cu -0.02 -1.44 8.68; Cu -0.02 -1.44 -8.68; Cu -0.01 7.71 4.39; Cu -0.01 7.71 -4.39; Cu 2.51 -1.44 8.68; Cu 2.50 -1.44 -8.68; Cu -2.55 -1.44 8.68; Cu -2.55 -1.44 -8.68; Cu 1.24 2.75 8.68; Cu 1.24 2.75 -8.68; Cu -1.29 2.75 8.68; Cu -1.29 2.75 -8.68; Cu 1.24 5.03 7.64; Cu 1.24 5.04 -7.64; Cu -1.28 5.03 7.64; Cu -1.28 5.04 -7.64; Cu 1.24 0.46 9.80; Cu 1.24 0.46 -9.80; Cu -1.29 0.46 9.80; Cu -1.29 0.46 -9.80; Cu 1.24 -5.63 8.68; Cu 1.24 -5.63 -8.68; Cu -1.29 -5.63 8.68; Cu -1.29 -5.63 -8.68; Cu -0.03 -3.73 9.80; Cu -0.03 -3.73 -9.80; Cu 3.77 0.46 9.80; Cu 3.77 0.46 -9.80; Cu -3.82 0.46 9.80; Cu -3.82 0.46 -9.80; Cu -0.02 -7.54 7.64; Cu -0.02 -7.54 -7.64; Cu 2.50 -3.73 9.80; Cu 2.50 -3.73 -9.81; Cu -2.55 -3.73 9.80; Cu -2.56 -3.73 -9.80; Cu -0.03 4.65 9.80; Cu -0.03 4.65 -9.80; Cu 1.23 -1.81 10.81; Cu 1.23 -1.81 -10.81; Cu -1.29 -1.81 10.81; Cu -1.29 -1.81 -10.81; Cu -0.03 2.38 10.81; Cu -0.03 2.38 -10.81; Cu -0.02 6.94 8.68; Cu -0.02 6.95 -8.69; Cu 2.50 2.38 10.81; Cu 2.50 2.38 -10.81; Cu -2.56 2.38 10.81; Cu -2.56 2.38 -10.81; Cu 3.76 -1.81 10.81; Cu 3.76 -1.81 -10.81; Cu -3.82 -1.81 10.81; Cu -3.82 -1.81 -10.81; Cu -0.03 0.11 12.00; Cu 2.50 0.11 12.00; Cu -2.56 0.11 12.00; Cu -0.03 -6.01 10.81; Cu -0.03 -6.01 -10.81; Cu 1.24 -4.09 12.00; Cu -1.29 -4.09 12.00; Cu 1.24 4.30 12.00; Cu -1.29 4.30 12.00; Cu -0.03 -8.28 12.00"}, "run_times": ["relaxations with the learned potential PET-MAD, which propose the guest's sites, 3 runs (108 to 176 atoms): 143 to 384 s each on 16 vCPUs (AMD EPYC).", "r²SCAN relaxation, 5 runs (108 to 176 atoms): 95 to 590 s each on 8 vCPUs (AMD EPYC).", "r²SCAN single point, with a search for lower electronic states, in the DFT code, 2 runs (108 to 176 atoms): 354 to 761 s each on 16 vCPUs (AMD EPYC).", "r²SCAN single point, with a search for lower electronic states, in the DFT code, 6 runs (108 to 176 atoms): 30 to 87 s each on one H200.", "PBEsol stresses of the perfect crystal, for its lattice, in the DFT code (1 atoms): 4 s on 16 vCPUs (AMD EPYC).", "PBEsol single point, with a search for lower electronic states, in the DFT code, 2 runs (108 atoms): 319 to 541 s each on 8 vCPUs (AMD EPYC).", "RPBE stresses of the perfect crystal, for its lattice, in the DFT code (1 atoms): 5 s on 16 vCPUs (AMD EPYC).", "RPBE single point, with a search for lower electronic states, in the DFT code, 2 runs (108 atoms): 466 to 658 s each on 8 vCPUs (AMD EPYC).", "r²SCAN relaxation, 4 runs (176 atoms): 13 to 16 s each on one H100.", "r²SCAN relaxation, 2 runs (176 atoms): 9 s each on one H200.", "PBEsol single point, with a search for lower electronic states, in the DFT code, 2 runs (176 atoms): 531 to 903 s each on 16 vCPUs (AMD EPYC).", "RPBE single point, with a search for lower electronic states, in the DFT code, 2 runs (176 atoms): 399 to 688 s each on 16 vCPUs (AMD EPYC).", "r²SCAN relaxation, 4 runs (176 to 177 atoms): 170 to 493 s each on 16 vCPUs (AMD EPYC, Intel Xeon).", "r²SCAN single point, with a search for lower electronic states, in the DFT code (176 atoms): 83 s on one H100.", "PBEsol single point, with a search for lower electronic states, in the DFT code (176 atoms): 34 s on one H100.", "PBEsol single point, with a search for lower electronic states, in the DFT code (176 atoms): 33 s on one H200.", "RPBE single point, with a search for lower electronic states, in the DFT code, 2 runs (176 atoms): 33 to 37 s each on one H200."]}